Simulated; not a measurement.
{"property": "nucleation of a metal on a surface: a small cluster, flat against heaped", "metal": "Nb", "atoms": 5, "substrate": "graphene", "series": ["Nb clusters on graphene, by the number of atoms", "Clusters of 5 atoms on graphene, by the metal", "Clusters of 5 Nb atoms, by the substrate"], "slab": "It's one free-standing layer. Its cell has 50 atoms.", "method": "Plane-wave PAW DFT, with a dipole correction, a 4×4 k-mesh and 0.05 eV of Gaussian smearing, from which the energies are extrapolated to none. r²SCAN+rVV10 (cutoff 450 eV) chose the structures. PBEsol (420 eV) and rev-vdW-DF2 (420 eV) relaxed those again wherever they give a value, with no wider search. Each of these has its own lattice constant. In the DFT code each final energy had a search for lower electronic states with collinear spins, which doesn't try every magnetic order. There is no spin–orbit, zero-point or thermal term, and no vibrations were calculated. The free atom is in each method's lowest state, which needn't be the real atom's.", "search": "The learned potentials PET-MAD-S v1.6.0 and PET-OMat-S v1.0.0 (with D3) and a third one relaxed 470 random, grown and altered starts, and any that split or came within 4.3 Å of its periodic image was dropped. r²SCAN+rVV10 at 450 eV on a 2×2 k-mesh shifted off Γ began to relax 19 of their low structures, and went on with 8, of which 2 had the full settings. A potential also chose some of the relaxations' steps, but every structure here ends on DFT's own forces (at most 0.06 eV/Å, or 0.08 in the other relaxed methods).", "definitions": "A cluster is heaped if an atom sits on top of others, or stands over 1.2 Å above one and clearly further from the slab, so an upright one counts. Any other is called flat, and can be tilted, puckered or even three-dimensional. Either may be a saddle. One under which a bond of the slab has parted counts apart, as reacted. Reactions, alloying and defects weren't searched for. But for their difference, the energies are of the lower of flat and heaped, and a positive binding is a gain.", "known_errors": "This method missed our own marks against measurements. In r²SCAN+rVV10, dimers' binding on metals had a median error of 47% (0.09 eV; always guessing the measured median gives 34%), too strong in 6 of 14, with the right sign in 10 of 11 changes over 0.1 eV. Lone atoms' binding, nearly all on metals, had a median error of 26% (0.53 eV; always guessing the measured median gives 15%), too strong in 21 of 26, with the right sign in 48 of 62 changes over 0.1 eV. Whether the flat cluster of six is the lower gave the observed wetting in 50 of 59 pairs, and wrongly said 'wets' in 9 and 'does not wet' in 0, while guessing that metals alone are wetted gets 50. No nitride, silica or passivated face was among these. A search of twice the effort from another seed, on 25 random pairs of this sort, ended over 0.1 eV lower for 8 of 129 structures and as much higher for 1 (by at most 1.2 eV, or 11% of that one's binding against free atoms). It found 6 forms that the first hadn't, and missed 3. With a denser mesh (and a metal one layer thicker) or a wider sheet, the binding per atom of 12 clusters of four against free atoms moved by at most 0.09 eV (2%). Heaped less flat moved by at most 0.11 eV (10% of its mean size), but for one case whose new search missed the lowest heap, by 2.0 eV.", "doubts": ["Some of these results are doubtful; see the notes after them."], "energies_eV": {"heaped less flat, for the whole cluster (positive if flat is lower)": {"r²SCAN+rVV10": -1.53, "PBEsol": -1.57}, "binding per atom, against lone adatoms": {"r²SCAN+rVV10": 2.74, "PBEsol": 3.05}, "binding of the last atom, against a lone adatom": {"r²SCAN+rVV10": 3.92, "PBEsol": 4.42}, "energy per atom over the bulk metal": {"r²SCAN+rVV10": 2.72, "PBEsol": 2.66, "rev-vdW-DF2": 2.58}, "binding per atom, against free atoms": {"r²SCAN+rVV10": 4.04, "PBEsol": 5.05, "rev-vdW-DF2": 4.77}, "binding against two clusters, of 3 and 2 atoms": {"r²SCAN+rVV10": 4.69, "PBEsol": 4.84, "rev-vdW-DF2": 4.68}}, "agreement_on_the_sign": {"heaped less flat, for the whole cluster (positive if flat is lower)": "all 3 methods agree", "binding per atom, against lone adatoms": "all 3 methods agree"}, "structures_in_r²SCAN+rVV10": {"surface_cell_ang": [[12.27, 0.0], [6.14, 10.63]], "flat": {"shape": "planar", "raised_atoms": 0, "distances_between_neighbours_ang": [2.37, 2.37, 2.53, 2.53, 2.55, 2.74, 2.74], "each_atom's_nearest_in_the_slab_ang": ["C 2.25, C 2.58", "C 2.20, C 2.50, C 2.50", "C 2.25, C 2.58", "C 2.27, C 2.53", "C 2.27, C 2.53"], "heights_over_the_clean_slab's_highest_atom_but_H_ang": [2.24, 2.14, 2.24, 2.25, 2.25], "largest_move_of_a_slab_atom_but_H_ang": 0.09, "bader_charge_e": 2.21, "atoms'_Hirshfeld_moments_muB": [0.5, 0.1, 0.5, 0.8, 0.8], "moment_of_the_cell_muB": 3.0, "work_function_eV": 3.67, "binding_within_the_cluster_lifted_off_and_frozen_eV": 14.48, "binding_of_that_frozen_cluster_to_the_slab_eV": 4.2, "distance_to_its_periodic_image_ang": 7.3, "atoms_from_its_middle_ang": ["Nb -0.48 -1.75 0.02", "Nb 0.98 0.56 -0.09", "Nb -1.76 0.46 0.02", "Nb -0.62 2.53 0.03", "Nb 1.88 -1.80 0.03"], "nearest_slab_atoms_ang": ["C 0.75 0.43 -2.27", "C -1.74 0.42 -2.24", "C -0.50 -1.72 -2.24", "C 1.98 -1.72 -2.24", "C -0.49 2.57 -2.24", "C 0.75 1.86 -2.21", "C 1.99 -0.29 -2.21", "C -1.73 1.86 -2.15", "C 0.75 -2.42 -2.15", "C -0.49 -0.29 -2.14", "C -2.97 -0.29 -2.24", "C -1.74 -2.43 -2.24", "C -0.49 3.99 -2.22", "C 3.21 -2.43 -2.22", "C 1.98 2.57 -2.22", "C 3.21 0.43 -2.22", "C -2.97 2.57 -2.24", "C 0.74 -3.86 -2.24", "C -1.72 4.69 -2.22", "C 3.20 -3.83 -2.22", "C -4.18 0.42 -2.23", "C -1.73 -3.84 -2.23", "C 3.20 1.85 -2.22", "C -2.96 -1.71 -2.24"]}, "heaped": {"shape": "three-dimensional", "raised_atoms": 2, "distances_between_neighbours_ang": [2.29, 2.42, 2.62, 2.62, 2.66, 2.66, 2.76, 2.76, 2.76], "each_atom's_nearest_in_the_slab_ang": ["C 2.36, C 2.36, C 2.63, C 2.65", "C 4.14", "C 2.39, C 2.40, C 2.72, C 2.72", "C 4.49", "C 2.36, C 2.36, C 2.62, C 2.64"], "heights_over_the_clean_slab's_highest_atom_but_H_ang": [1.92, 3.76, 2.04, 4.1, 1.92], "largest_move_of_a_slab_atom_but_H_ang": 0.32, "bader_charge_e": 1.56, "atoms'_Hirshfeld_moments_muB": [0.0, 0.0, 0.0, 0.0, 0.0], "moment_of_the_cell_muB": 0.0, "work_function_eV": 3.36, "binding_within_the_cluster_lifted_off_and_frozen_eV": 16.43, "binding_of_that_frozen_cluster_to_the_slab_eV": 3.78, "distance_to_its_periodic_image_ang": 8.9, "atoms_from_its_middle_ang": ["Nb -0.40 1.38 -0.82", "Nb -1.66 0.00 1.01", "Nb 1.87 0.00 -0.71", "Nb 0.60 0.00 1.35", "Nb -0.40 -1.38 -0.83"], "nearest_slab_atoms_ang": ["C -0.87 -0.71 -3.04", "C -0.87 0.73 -3.04", "C 0.36 -1.43 -3.07", "C 0.36 1.44 -3.06", "C 1.59 -0.71 -2.98", "C 1.59 0.72 -2.98", "C 0.36 -2.84 -2.87", "C 0.36 2.85 -2.87", "C -2.11 -1.41 -2.85", "C -2.11 1.43 -2.85", "C 2.82 -1.42 -2.82", "C 2.82 1.43 -2.81", "C -0.87 -3.54 -2.73", "C -0.87 3.55 -2.73", "C -2.10 -2.83 -2.73", "C -2.10 2.84 -2.73", "C 4.04 -0.71 -2.70", "C 4.04 0.72 -2.70"]}}, "lone_adatom": {"binding_against_the_free_atom_eV": {"r²SCAN+rVV10": 1.3, "PBEsol": 1.99}, "in_r²SCAN+rVV10": {"each_atom's_nearest_in_the_slab_ang": ["C 2.36, C 2.40, C 2.42, C 2.51, C 2.55, C 2.60"], "heights_over_the_clean_slab's_highest_atom_but_H_ang": [2.0], "largest_move_of_a_slab_atom_but_H_ang": 0.03, "bader_charge_e": 0.68, "atoms'_Hirshfeld_moments_muB": [3.5], "moment_of_the_cell_muB": 4.2, "work_function_eV": 3.72}}, "free_atom's_unpaired_electrons": {"r²SCAN+rVV10": 5.0, "PBEsol": 5.0, "rev-vdW-DF2": 5.0}, "bulk_metal_cohesive_energy_eV": {"r²SCAN+rVV10": 6.76, "PBEsol": 7.7, "rev-vdW-DF2": 7.34}, "clean_slab_in_r²SCAN+rVV10": {"work_function_eV": 4.27}, "other_runs": "Those of the lone adatom, the clean slab and the other references are in this pair's record of two atoms, and each smaller cluster's in its own.", "notes_on_the_results": {"doubts": ["The program questioned the state or energy of the flat cluster in r²SCAN+rVV10 (reoriented_spins), the free atom in PBEsol (fractionally_occupied_shell) and the free atom in rev-vdW-DF2 (fractionally_occupied_shell)."]}, "run_times": ["relaxations with a learned potential, and not DFT, 5 runs (55 atoms): 2 to 19 s each on one shared H100.", "search for a cluster's structures on the learned potential PET-MAD-S v1.6.0 (55 atoms): 356 s on 8 vCPUs (AMD EPYC).", "search for a cluster's structures on the learned potential PET-OMat-S v1.0.0 (55 atoms): 295 s on 8 vCPUs (AMD EPYC).", "r²SCAN+rVV10 points of a first look at a cluster, in the DFT code, 12 runs (55 atoms): 12 to 25 s each on one H100.", "r²SCAN+rVV10 points of a first look at a cluster (first steps chosen on PET-MAD-S v1.6.0, corrected to them), in the DFT code, 3 runs (55 atoms): 21 to 25 s each on one H100.", "r²SCAN+rVV10 points of a first look at a cluster (first steps chosen on PET-OMat-S v1.0.0, corrected to them), in the DFT code, 4 runs (55 atoms): 20 to 26 s each on one H100.", "r²SCAN+rVV10 points that relax a cluster, in the DFT code, 3 runs (55 atoms): 15 to 28 s each on one H100.", "r²SCAN+rVV10 points that relax a cluster (first steps chosen on PET-MAD-S v1.6.0, corrected to them), in the DFT code, 2 runs (55 atoms): 21 to 22 s each on one H100.", "r²SCAN+rVV10 points that relax a cluster (first steps chosen on PET-OMat-S v1.0.0, corrected to them), in the DFT code, 3 runs (55 atoms): 17 to 40 s each on one H100.", "r²SCAN+rVV10 points that relax a cluster, with the search for lower states, in the DFT code (55 atoms): 52 s on one H100.", "r²SCAN+rVV10 points that relax a cluster, with the search for lower states (first steps chosen on PET-OMat-S v1.0.0, corrected to them), in the DFT code (55 atoms): 34 s on one H100.", "PBEsol points that relax a cluster, with the search for lower states, in the DFT code (55 atoms): 38 s on one H100.", "rev-vdW-DF2 points that relax a cluster, with the search for lower states, in the DFT code (55 atoms): 28 s on one H100.", "r²SCAN+rVV10 single points of a cluster lifted off its slab, with the search for lower states, in the DFT code, 2 runs (5 atoms): 15 to 27 s each on one H100.", "PBEsol points that relax a cluster, with the search for lower states (first steps chosen on PET-OMat-S v1.0.0, corrected to them), in the DFT code (55 atoms): 33 s on one H100.", "rev-vdW-DF2 points that relax a cluster, with the search for lower states (first steps chosen on PET-OMat-S v1.0.0, corrected to them), in the DFT code (55 atoms): 105 s on one H100."]}